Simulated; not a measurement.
{"formula": "LiLaZn2Ge2", "space_group": "P-3m1", "property": "Bader charges", "method": {"name": "r²SCAN, with Bader's analysis of the density", "program": "our DFT code", "known_error": "In our tests on over 100 crystals, our DFT code's and VASP's mean charges of an element differed by 0.01 e in the median, and by about 0.3 e at most, in perchlorates, where our DFT code's match a calculation with all the electrons."}, "notes": ["A Bader charge is not an oxidation state: in a salt it's usually smaller, and in an alloy it also counts how the atoms share the space.", "Our own script averages the atoms' charges, and gives any maximum of the density on a bond between two like atoms of a non-metal or metalloid to those atoms.", "Electrons between the atoms, as in an electride, count as an atom's unless the density has a maximum there."], "values": {"mean_charges_e": {"Li": 0.87, "La": 1.48, "Zn": -0.02, "Ge": -1.16}, "mean_basin_volumes_Å3": {"Li": 3.6, "La": 23.0, "Zn": 17.5, "Ge": 26.3}}, "structure": {"cell": {"a": 4.282, "c": 7.187}, "sites": [["Li", "1a", 0, 0, 0], ["La", "1b", 0, 0, 0.5], ["Zn", "2d", "1/3", "2/3", 0.1622], ["Ge", "2d", "1/3", "2/3", 0.7666]], "relaxed_in": "r²SCAN", "starting_structure": "a guess, made by putting other elements into another crystal's structure, and relaxing or resizing it with learned potentials"}, "ground_state": {"method": "r²SCAN", "program": "our DFT code", "energy_above_hull_meV_per_atom": 0, "magnetic_order": "none"}, "run_times": {"this_property": ["Our DFT code, r²SCAN single point with Bader charges (6 atoms, 972 k-points): 27 s on 4 vCPUs (Intel Xeon)."]}}